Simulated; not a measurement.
{"film": "amorphous In–Ga–Zn oxide (In:Ga:Zn = 2:3:1)", "defect": "an added O₂ molecule", "series": "O₂ molecules in amorphous In–Ga–Zn oxide (In:Ga:Zn = 2:3:1), from site to site", "method": "Plane-wave PAW DFT in our DFT code, at the one k-point (¼, ¼, ¼) and at the film's own fixed lattice. r²SCAN found the structures, with the middle of a smooth cutoff at 330 eV in the searches and then at 540 eV. HSE06, DD-PBE0 and HISS are single points at those structures, at 510 eV. DD-PBE0 has 1/ε∞ = 0.282 of exact exchange, by the film's calculated ε∞, and HISS is a double range-separated hybrid. An even number of electrons was relaxed without spin, and then tested for a lower magnetic state in r²SCAN, but not in the hybrids. \"HSE06, relaxed\" is no single point, but has each structure converged again in HSE06. At each charge DFT relaxed starting structures about the site. Where a first round of those gave a form of the wanted sort, with an even number of electrons, a learned potential proposed more. The lowest form of that sort was taken, which needn't be the lowest in the cell. Where hops were searched, it then settled, step by step, into any lower minimum that it reaches with its charge kept, either over less than 0.2 eV or, if that minimum is no hop away, by a way no higher than its lowest hop. The film wasn't annealed about it. The two added O stay bonded: as a molecule at 0, a superoxide at −1 and a peroxide at −2. Unlike other even forms, the molecule was relaxed with spin, as a triplet, and has to keep at least 1.4 of its spin of 2 on its own atoms. Two separate added O may lie lower, and so may the charge −4, as two oxide ions. The first starts lay within about 3.5 Å of the chosen O, and were followed wherever they relaxed to. No dispersion correction was added, which would lower a molecule's energy in the film. Its turning and rattling are treated as harmonic vibrations, which is crude in a wide void. A hop moves the defect by over 1.5 Å, or changes which anions are bonded to each other. It keeps its charge all the way, and in r²SCAN has a barrier back of at least 0.15 eV. Ways on which the charge leaves for a band weren't aimed at, and don't count. A hop may only cross the void that it's in, and leaving that can take several times as much, so the lowest doesn't show how mobile it is. It starts beside its cell's widest void, so the barriers to leaving that are probably higher than those between narrower places. Only the triplet's moves to other voids were aimed at, and at most sites only to those in which the molecule has at least 1.6 of its spin. That shuts out narrow voids, and any where it shares its spin with the film's O. A way counts if it keeps 1.4 at every minimum, though it may have less at a saddle. Splitting, or bonding to the film's O as a singlet, may be easier. A hop's barrier is r²SCAN's highest saddle over the start, with no zero-point energy or correction for images. Where it has several, those within 0.1 eV of that one were tested too, and some lower ones, as where its prefactor is large. Its rate adds the waiting time over any of them that lengthens the wait by a quarter or more in some method. An untested one may still be the slowest. A rate is along that one way, and counts no time in any minimum but the start. A hop's end may fall further. A single hop may be undone, so these aren't the activation energies of diffusion. Climbing-image nudged elastic bands (NEBs) ran towards the likeliest neighbouring minima. A saddle was sought at each hump, and any that converged was relaxed down both sides, until saddles, or NEBs with no hump, joined the two ends, or a few rounds had run. The lowest hops found are given, with each sort of end in turn. Rates are from harmonic transition-state theory with quantum modes and no thermal expansion, times Skodje and Truhlar's tunnelling factor for a parabolic barrier. A prefactor is one saddle's rate divided by exp(−barrier/kT), so it includes the zero-point energy, which the barrier leaves out. Every method's rate has r²SCAN's prefactor, in which any other mode within 15 cm⁻¹ of zero counts as 15. The modes are the whole cell's, at the lower cutoff. Structures and charges are r²SCAN's. A way that was still unjoined after a few rounds of NEBs was dropped, unless those put it under every joined hop, in which case more were run. In, Ga and Zn count as bonded to O, F or N within 2.65, 2.35 and 2.5 Å, and to Cl within 0.35 more. Two anions are bonded within 2.1 Å, or 2.3 with Cl. A metal's count of O leaves out an added O₂. Its bond to O is broken or made if it passes that length by 0.15 Å on both sides.", "film's_making": "The film is modelled by 8 cubic, periodic and stoichiometric cells of 174 atoms, with no surface and no hydrogen of their own. A learned potential cooled each from a melt, at 10 K/ps from 1,900 to 700 K, at no pressure. r²SCAN relaxed the cells to zero pressure, though a cube keeps a shear stress of about 1 GPa, and aged them: it put a vacancy (neutral, and +2) or a proton at each O, or a hydride beside each metal atom, relaxed, undid that and relaxed again, and kept any form that was over 0.04 eV lower with no O–O or metal–metal bond. A wider search can still find lower ones. A sputtered or ALD film isn't made so, and its structure may differ.", "known_errors": "At 14 sites of seven such defects in two compositions, r²SCAN's search was repeated with about twice the starts and paths. Two, of F and Cl in an O's place, found lower starts and hadn't ended. Of the others' 14 lowest barriers, eight stayed within 0.05 eV, and six fell, by 3 to 23%, so a lower hop is often missed. Converged again in cells four times as large, in r²SCAN at the lower cutoff, 13 barriers moved by 0.06 eV (root mean square; 4% of their mean), and one of them by about 20%. Another, which moves 26 atoms, didn't converge there. At the same structures, 94 r²SCAN barriers, none of them O₂'s, differed in VASP by 0.05 eV (root mean square; 4% of their mean), and the oxide ion's by 9%. Against the RPA at the same structures, 131 barriers of F, Cl, N₂ and the oxide ion differed by 8% in r²SCAN, 4% in HSE06, 5% in DD-PBE0 and 14% in HISS (root mean squares, over their mean of 1.3 eV). These defects' prefactors weren't tested, and nor was the harmonic approximation.", "lab_check": "We know of no measured barrier or rate that is surely this defect's, so these values are unchecked.", "cell": {"atoms": "In24 Ga36 Zn12 O102", "side_Å": 13.13, "film's_density_g/cm³": 5.81}, "site": "cell 6, site 112, an O that was chosen beside its cell's widest void", "charges": [{"charge": "0", "start": {"it_is": "a triplet O₂ molecule", "bonds": ["O–O at 1.205 Å"], "its_anions": [{"atom": "O", "its_metals_(and_how_many_O_each_has)": "none", "Bader_charge_e": -0.03, "spin": 0.96}, {"atom": "O", "its_metals_(and_how_many_O_each_has)": "none", "Bader_charge_e": -0.01, "spin": 0.99}]}, "other_charges'_lowest_forms,_with_electrons_at_the_conduction_edge": {"−1": {"away_Å": 3.2, "over_this_start,_with_that_move_but_no_barrier_eV": {"r²SCAN": -0.18, "HSE06": -0.34, "DD-PBE0": -0.83, "HISS": -1.01, "HSE06, relaxed": -0.39}}, "−2": {"away_Å": 5.5, "over_this_start,_with_that_move_but_no_barrier_eV": {"r²SCAN": -0.38, "HSE06": -0.72, "DD-PBE0": -1.65, "HISS": -1.83, "HSE06, relaxed": -0.8}}}, "search": "24 relaxations at neighbouring places, 3 NEBs and 2 saddles, some of which may be the same", "hops": [{"hop": "O₂ moves to another place", "its_move_Å": 5.39, "saddles_on_the_way": 1, "film's_change": {"furthest_move": "O by 6.37 Å", "move_over_0.5_Å": "2 O"}, "saddle": {"its_unstable_mode_moves_most": "O", "bonds": ["O–O at 1.222 Å"], "its_anions": [{"atom": "O", "its_metals_(and_how_many_O_each_has)": "none", "Bader_charge_e": -0.01, "spin": 0.98}, {"atom": "O", "its_metals_(and_how_many_O_each_has)": "none", "Bader_charge_e": -0.13, "spin": 0.83}], "atoms_within_3.5_Å_of_the_moving_O_xyz": "O 0.00 0.00 0.00; O 0.71 -0.84 -0.54; Zn 1.84 0.76 1.82; In 1.06 1.55 -1.96; O 2.24 1.55 0.07; O -1.17 -2.36 -0.84; Zn -1.67 -0.97 -2.01; O -0.75 0.51 -2.68; O 0.00 0.71 2.82; O 2.23 -1.25 1.52; O -0.64 -2.06 2.10; Ga -1.42 -0.53 2.71; O -2.83 0.20 1.73; Ga 1.10 -2.62 1.97", "imaginary_wavenumber_cm⁻¹": 47}, "end": {"it_is": "a triplet O₂ molecule", "bonds": ["O–O at 1.210 Å"], "its_anions": [{"atom": "O", "its_metals_(and_how_many_O_each_has)": "none", "Bader_charge_e": -0.02, "spin": 0.93}, {"atom": "O", "its_metals_(and_how_many_O_each_has)": "none", "Bader_charge_e": -0.08, "spin": 0.9}]}, "end_over_the_start_eV": {"r²SCAN": 0.53, "HSE06": 0.68, "DD-PBE0": 0.66, "HISS": 0.6, "HSE06, relaxed": 0.67}, "barrier_eV": {"r²SCAN": 0.72, "HSE06": 0.96, "DD-PBE0": 0.95, "HISS": 0.93, "HSE06, relaxed": 0.95}, "barrier's_range_across_methods": {"eV": 0.25, "percent_of_their_mean": 27}, "zero-point_change_eV": 0.02, "rates": {"100 °C": {"prefactor_THz": 0.077, "log10_of_the_rate_per_second": {"r²SCAN": 1.2, "HSE06": -2.1, "DD-PBE0": -1.9, "HISS": -1.7, "HSE06, relaxed": -1.9}, "range_in_decades": 3.3}, "250 °C": {"prefactor_THz": 0.078, "log10_of_the_rate_per_second": {"r²SCAN": 4.0, "HSE06": 1.6, "DD-PBE0": 1.8, "HISS": 1.9, "HSE06, relaxed": 1.7}, "range_in_decades": 2.4}, "400 °C": {"prefactor_THz": 0.078, "log10_of_the_rate_per_second": {"r²SCAN": 5.5, "HSE06": 3.7, "DD-PBE0": 3.8, "HISS": 3.9, "HSE06, relaxed": 3.8}, "range_in_decades": 1.8}}}], "notes": ["It also shifts to and from a neighbouring place, over less than 0.2 eV and with too low a barrier back to count as a hop.", "In r²SCAN, HSE06, DD-PBE0, HISS and relaxed HSE06, another charge's lowest form lies under the top of every hop that was found, so it may sooner change its charge in a film that has free electrons. Doing so in place may take more."]}], "note_on_the_runs": "A run of rough relaxations has up to four, with the time of all and the steps of the longest.", "run_times": ["rough r²SCAN relaxations of a search, in our DFT code, 6 runs (176 atoms): 934 to 2,081 s each on 8 vCPUs (AMD EPYC, Intel Xeon).", "rough r²SCAN bands, with their saddles and descents, in our DFT code, 3 runs (176 atoms): 348 to 5,611 s each on 8 vCPUs (AMD EPYC, AMD EPYC 9755, Intel Xeon).", "r²SCAN saddle search and single point, in our DFT code (176 atoms): 740 s on 16 vCPUs (AMD EPYC).", "single points in HSE06, DD-PBE0, HISS, with the search for lower states, in our DFT code, 2 runs (176 atoms): 296 to 298 s each on one H100.", "HSE06 saddle search and single point, in our DFT code (176 atoms): 82 s on one H100.", "r²SCAN relaxation and single point, in our DFT code (176 atoms): 1,331 s on 16 vCPUs (Intel Xeon).", "HSE06 relaxation and single point, in our DFT code (176 atoms): 104 s on one H100.", "the whole cell's rough r²SCAN force constants, by finite differences, in our DFT code, 2 runs (176 atoms): 374 to 385 s each on one H100."]}